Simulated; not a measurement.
{"film": "amorphous InGaZnO₄ of low density (5.24 g/cm³)", "defect": "an oxygen vacancy", "series": "Oxygen vacancies in amorphous InGaZnO₄ of low density (5.24 g/cm³), from site to site", "method": "Plane-wave PAW DFT in our DFT code, at the one k-point (¼, ¼, ¼) and at the film's own fixed lattice. r²SCAN found the structures, with the middle of a smooth cutoff at 330 eV in the searches and then at 540 eV. HSE06, DD-PBE0 and HISS are single points at those structures, at 510 eV. DD-PBE0 has 1/ε∞ = 0.307 of exact exchange, by the film's calculated ε∞, and HISS is a double range-separated hybrid. An even number of electrons was relaxed without spin, and then tested for a lower magnetic state in r²SCAN, but in the hybrids only at saddles with a narrow gap. \"HSE06, relaxed\" is no single point, but has each structure converged again in HSE06. At each charge DFT relaxed starting structures about the site, and for a full shell that stayed there a learned potential proposed more. The lowest form at the site was taken, which needn't be the lowest in the cell. Where hops were searched, it then settled, step by step, into any lower minimum that it reaches with its electrons kept, either over less than 0.2 eV or, if that minimum is no hop away, by a way no higher than its lowest hop. Values are for the settled form unless they say otherwise. A vacancy lies at that O site of the perfect film which is left over when all O are matched to those by the least movement, so it can move while trapped electrons stay on some of the same metals. An ionised one often settles at another site, and its main level then includes that move. Annealing, which wasn't done, would let an ionised one find lower sites and the glass close up further about it, and so raise its levels. A hop moves an O or H by over 1.5 Å to another site, or changes what an H is bonded to. It keeps any trapped electrons at every minimum and saddle on its way, and in r²SCAN has a barrier back of at least 0.15 eV. Its barrier is r²SCAN's highest saddle over the start, with no zero-point energy or correction for images. Where it has several, those within 0.1 eV of that one were tested too, and some lower ones, as where its prefactor is large. Its rate adds the waiting time over any of them that lengthens the wait by a quarter or more in some method. An untested one may still be the slowest. A rate is along that one way, and counts no time in any minimum but the start. A hop's end may fall further. A single hop may be undone, so these aren't the activation energies of diffusion. Climbing-image nudged elastic bands (NEBs) ran towards the likeliest neighbouring minima. A saddle was sought at each hump, and any that converged was relaxed down both sides, until saddles, or NEBs with no hump, joined the two ends, or a few rounds had run. The lowest hops found are given, with each sort of end in turn. Rates are from harmonic transition-state theory with quantum modes and no thermal expansion, times Skodje and Truhlar's tunnelling factor for a parabolic barrier. A prefactor is one saddle's rate divided by exp(−barrier/kT), so it includes the zero-point energy, which the barrier leaves out. Every method's rate has r²SCAN's prefactor, in which any other mode within 15 cm⁻¹ of zero counts as 15. The modes are the whole cell's, at the lower cutoff. Structures and charges are r²SCAN's. In, Ga and Zn count as bonded to O within 2.65, 2.35 and 2.5 Å, and to H within 2.45, 2.2 and 2.25. A bond to O is broken or made if it passes that by 0.15 Å on both sides. Coordinates are in Å from the O, the vacant site, the H or the middle of two H.", "film's_making": "The film is modelled by 8 cubic, periodic and stoichiometric cells of 168 atoms, with no surface and no hydrogen of their own. A learned potential cooled each from a melt, at 10 K/ps from 1,900 to 700 K, in a swollen box that it then released, which left it less dense, with wider voids. r²SCAN relaxed the cells to zero pressure, though a cube keeps a shear stress of about 1 GPa, and aged them: it put a vacancy (neutral, and +2) or a proton at each O, or a hydride beside each metal atom, relaxed, undid that and relaxed again, and kept any form that was over 0.04 eV lower with no O–O or metal–metal bond. A wider search can still find lower ones. A sputtered or ALD film isn't made so, and its structure may differ.", "known_errors": "At 34 sites r²SCAN's search was repeated with twice the effort and another seed. Of their 50 lowest barriers, 37 stayed within 0.05 eV. The rest moved by a median of 24%, and three several-fold, mostly as the defect began in another form. At the full cutoff and with opposite finite differences, 12 hops' r²SCAN prefactors moved by 0.08 of a decade (root mean square; 20%), but the harmonic approximation itself wasn't tested. Converged again in cells eight times as large, in r²SCAN at the lower cutoff, 61 barriers moved by 0.10 eV (root mean square; 12% of their mean), and most where the defect rearranges the film widely. Nine more had saddles whose filled level lay over r²SCAN's conduction edge or within 0.3 eV of it, and at least four of those ionised. Even with their electrons kept at the defect, the nine fell by 25% on average (17% in HSE06 at those structures), and two by over 75%. At the same structures, 31 r²SCAN barriers differed in VASP by 0.05 eV (root mean square; 6%). Against the RPA at the same structures, 36 barriers of defects with H were on average 12% lower in r²SCAN, and 7 to 8% in HSE06 and DD-PBE0, while HISS's scattered by 12%. For 24 of bare vacancies, the root mean square difference was 5% in HSE06 and DD-PBE0, 10% in r²SCAN and 14% in HISS. ", "lab_check": "We found no measured barrier or rate that is known to be this defect's, so these values are unchecked. Models of films' anneals and transistors' drift that were built on like calculations have missed their tests against measurements.", "cell": {"atoms": "In24 Ga24 Zn24 O96", "side_Å": 13.19, "film's_density_g/cm³": 5.24}, "site": "cell 5, site 92 (InGaZn2), an O that was chosen at random, apart from its cell's others", "charges": [{"charge": "+2", "start": {"vacant_O_site_in_the_perfect_film": {"its_metals_(and_how_many_O_each_has)": "Ga at 1.85 Å (4 O), In at 2.08 Å (5 O), Zn at 2.15 Å (5 O), Zn at 2.19 Å (5 O)", "Bader_charge_e": -1.29, "electron's_potential_energy_over_the_mean_at_O_eV": -0.36}}, "search": "11 relaxations at neighbouring places, 13 NEBs and 15 saddles", "hops": [{"hop": "the vacancy moves", "saddles_on_the_way": 2, "film's_change": {"furthest_move": "O by 2.15 Å", "move_over_0.5_Å": "6 O, 2 Zn and 1 Ga", "bonds_broken": "4 In–O, 1 Ga–O and 2 Zn–O", "bonds_made": "2 In–O, 2 Ga–O and 4 Zn–O"}, "saddle": {"its_unstable_mode_moves_most": "O", "moving_O's_metals": "Zn at 1.92 Å (4 O), Zn at 2.06 Å (4 O), Zn at 2.15 Å (5 O), Ga at 2.29 Å (5 O), In at 2.55 Å (5 O)", "atoms_within_3.5_Å_of_the_moving_O_xyz": "O 0.00 0.00 0.00; Zn -0.86 -0.06 1.71; Zn -1.44 0.56 -1.37; Zn 1.05 1.71 -0.77; Ga -0.69 -2.13 -0.48; In 2.29 -1.14 0.08; O -0.66 -2.13 1.56; O -1.51 -1.29 -1.96; O 2.48 0.45 -1.25; O 1.08 -2.51 -0.93; O -0.47 2.25 -2.01; O 0.20 1.37 2.82; O -3.17 0.51 -0.24; O 1.32 3.14 0.52", "imaginary_wavenumber_cm⁻¹": 44}, "end": {"metals_about_the_emptied_site": "Zn4"}, "end_over_the_start_eV": {"r²SCAN": -0.33, "HSE06": -0.33, "DD-PBE0": -0.27, "HISS": -0.14, "HSE06, relaxed": -0.33}, "barrier_eV": {"r²SCAN": 0.43, "HSE06": 0.55, "DD-PBE0": 0.7, "HISS": 1.01, "HSE06, relaxed": 0.56}, "barrier's_range_across_methods": {"eV": 0.57, "percent_of_their_mean": 88}, "zero-point_change_eV": -0.16, "other_saddles_that_slow_it": [{"over_r²SCAN's_highest_eV": {"r²SCAN": -0.13, "HSE06": -0.25, "DD-PBE0": -0.37, "HISS": -0.63}, "imaginary_wavenumber_cm⁻¹": 66, "zero-point_change_eV": -0.03, "prefactor_THz": {"100 °C": 18.0, "250 °C": 16.0, "400 °C": 16.0}}], "rates": {"100 °C": {"prefactor_THz": 2200.0, "log10_of_the_rate_per_second": {"r²SCAN": 9.0, "HSE06": 7.8, "DD-PBE0": 5.8, "HISS": 1.7, "HSE06, relaxed": 7.7}, "range_in_decades": 7.3}, "250 °C": {"prefactor_THz": 1100.0, "log10_of_the_rate_per_second": {"r²SCAN": 10.2, "HSE06": 9.6, "DD-PBE0": 8.3, "HISS": 5.3, "HSE06, relaxed": 9.5}, "range_in_decades": 4.9}, "400 °C": {"prefactor_THz": 820.0, "log10_of_the_rate_per_second": {"r²SCAN": 10.9, "HSE06": 10.5, "DD-PBE0": 9.6, "HISS": 7.4, "HSE06, relaxed": 10.5}, "range_in_decades": 3.5}}, "notes": ["Its rates count the other saddle given too, while the barrier and the prefactor beside them are those of r²SCAN's highest alone. A height over it is from single points at both saddles, as the search left them, with spin tested only at a narrow gap. Relaxed HSE06 takes HSE06's."]}, {"hop": "the vacancy moves", "saddles_on_the_way": 1, "film's_change": {"furthest_move": "O by 1.74 Å", "move_over_0.5_Å": "3 O and 1 In", "bonds_broken": "2 In–O and 1 Zn–O", "bonds_made": "1 In–O"}, "saddle": {"its_unstable_mode_moves_most": "O", "moving_O's_metals": "Ga at 1.78 Å (4 O), Zn at 1.87 Å (4 O)", "atoms_within_3.5_Å_of_the_moving_O_xyz": "O 0.00 0.00 0.00; Ga 0.78 -0.26 -1.58; Zn -1.69 -0.38 0.71; O -0.22 1.07 -2.70; O 2.37 0.66 -1.64; In 0.66 2.74 0.93; O -1.06 -1.31 2.45; O 1.04 1.41 2.63; In 0.54 -2.58 1.81; O 1.13 -1.98 -2.53; O -3.01 0.89 1.39; O 2.34 -1.65 1.91; Zn -0.38 0.39 3.44", "imaginary_wavenumber_cm⁻¹": 109}, "end": {"metals_about_the_emptied_site": "InGaZn2"}, "end_over_the_start_eV": {"r²SCAN": 0.42, "HSE06": 0.46, "DD-PBE0": 0.46, "HISS": 0.43, "HSE06, relaxed": 0.45}, "barrier_eV": {"r²SCAN": 0.64, "HSE06": 0.7, "DD-PBE0": 0.73, "HISS": 0.76, "HSE06, relaxed": 0.7}, "barrier's_range_across_methods": {"eV": 0.12, "percent_of_their_mean": 18}, "zero-point_change_eV": -0.01, "rates": {"100 °C": {"prefactor_THz": 9.5, "log10_of_the_rate_per_second": {"r²SCAN": 4.4, "HSE06": 3.5, "DD-PBE0": 3.1, "HISS": 2.7, "HSE06, relaxed": 3.6}, "range_in_decades": 1.7}, "250 °C": {"prefactor_THz": 9.7, "log10_of_the_rate_per_second": {"r²SCAN": 6.9, "HSE06": 6.2, "DD-PBE0": 6.0, "HISS": 5.7, "HSE06, relaxed": 6.3}, "range_in_decades": 1.2}, "400 °C": {"prefactor_THz": 9.8, "log10_of_the_rate_per_second": {"r²SCAN": 8.2, "HSE06": 7.8, "DD-PBE0": 7.5, "HISS": 7.3, "HSE06, relaxed": 7.8}, "range_in_decades": 0.9}}}, {"hop": "the vacancy moves", "saddles_on_the_way": 2, "at_the_highest": "a rearrangement on the way", "film's_change": {"furthest_move": "O by 3.77 Å", "move_over_0.5_Å": "3 O, 2 In and 1 Ga", "bonds_broken": "3 In–O and 1 Ga–O", "bonds_made": "1 In–O, 1 Ga–O and 2 Zn–O"}, "saddle": {"its_unstable_mode_moves_most": "O", "moving_O's_metals": "In at 1.99 Å (5 O), In at 2.07 Å (5 O)", "atoms_within_3.5_Å_of_the_moving_O_xyz": "O 0.00 0.00 0.00; In -1.15 1.05 1.23; In 1.93 -0.76 -0.02; O 0.85 -1.70 -1.75; Ga -0.86 -2.20 -1.40; O -1.73 2.33 -0.61; O -0.69 -0.44 2.94; O -1.92 -0.84 -2.40; Zn -2.69 0.94 -1.76; In 0.33 -0.53 -3.42", "imaginary_wavenumber_cm⁻¹": 85}, "end": {"metals_about_the_emptied_site": "In3"}, "end_over_the_start_eV": {"r²SCAN": -0.53, "HSE06": -0.73, "DD-PBE0": -0.87, "HISS": -1.04, "HSE06, relaxed": -0.73}, "barrier_eV": {"r²SCAN": 1.28, "HSE06": 1.28, "DD-PBE0": 1.29, "HISS": 1.34, "HSE06, relaxed": 1.26}, "barrier's_range_across_methods": {"eV": 0.08, "percent_of_their_mean": 6}, "zero-point_change_eV": 0.01, "rates": {"100 °C": {"prefactor_THz": 1.1, "log10_of_the_rate_per_second": {"r²SCAN": -5.2, "HSE06": -5.2, "DD-PBE0": -5.4, "HISS": -6.1, "HSE06, relaxed": -5.0}, "range_in_decades": 1.1}, "250 °C": {"prefactor_THz": 1.2, "log10_of_the_rate_per_second": {"r²SCAN": -0.2, "HSE06": -0.2, "DD-PBE0": -0.3, "HISS": -0.9, "HSE06, relaxed": -0.1}, "range_in_decades": 0.8}, "400 °C": {"prefactor_THz": 1.2, "log10_of_the_rate_per_second": {"r²SCAN": 2.5, "HSE06": 2.5, "DD-PBE0": 2.4, "HISS": 2.0, "HSE06, relaxed": 2.6}, "range_in_decades": 0.6}}}]}, {"charge": "0", "start": {"vacant_O_site_in_the_perfect_film": {"its_metals_(and_how_many_O_each_has)": "Ga at 1.85 Å (4 O), In at 2.08 Å (5 O), Zn at 2.15 Å (5 O), Zn at 2.19 Å (5 O)", "Bader_charge_e": -1.29, "electron's_potential_energy_over_the_mean_at_O_eV": -0.36}, "trapped_electrons": {"of_the_highest_filled_level": "Ga with 3 O has 15% (and gains 0.60 e), In with 4 O has 15% (and gains 0.56 e)", "closest_of_those_metals": "Ga–In at 2.64 Å, against 3.31 in the perfect film"}}, "search": "12 relaxations at neighbouring places, 21 NEBs and 23 saddles", "ionising": "It can give electrons to the conduction band. In r²SCAN the lowest such way found has its top 2.33 eV over the start. That is only an upper bound, and has no rate, since the band lies well over its true edge at this k-point.", "hops": [{"hop": "the vacancy moves", "saddles_on_the_way": 3, "at_the_highest": "a rearrangement on the way", "film's_change": {"furthest_move": "O by 3.03 Å", "move_over_0.5_Å": "2 O and 1 Ga", "bonds_broken": "3 In–O", "bonds_made": "1 In–O and 2 Zn–O"}, "saddle": {"its_unstable_mode_moves_most": "O", "moving_O's_metals": "Ga at 1.88 Å (4 O), In at 2.21 Å (5 O), In at 2.25 Å (5 O)", "atoms_within_3.5_Å_of_the_moving_O_xyz": "O 0.00 0.00 0.00; Ga -1.03 -1.31 -0.88; In 2.08 0.21 0.72; In -0.79 1.57 1.40; O 1.20 2.10 1.18; In 0.01 0.29 -2.91; O -2.24 -0.07 -1.93; O -2.00 -2.26 0.35; O -0.66 0.25 3.28; O -1.74 3.00 -0.13", "imaginary_wavenumber_cm⁻¹": 127}, "end": {"trapped_electrons": {"in_a_bond_whose_level_is_mixed_with_r²SCAN's_highest_valence_state,_or_lies_under_it": "In with 3 O (and gains 0.57 e), Ga with 3 O (and gains 0.64 e)", "closest_of_those_metals": "In–Ga at 2.60 Å, against 2.99 in the perfect film"}, "metals_about_the_emptied_site": "In2Ga"}, "end_over_the_start_eV": {"r²SCAN": 0.47, "HSE06": 0.47, "DD-PBE0": 0.45, "HISS": 0.45, "HSE06, relaxed": 0.46}, "barrier_eV": {"r²SCAN": 1.68, "HSE06": 1.99, "DD-PBE0": 2.23, "HISS": 2.54, "HSE06, relaxed": 2.0}, "barrier's_range_across_methods": {"eV": 0.86, "percent_of_their_mean": 41}, "zero-point_change_eV": -0.1, "other_saddles_that_slow_it": [{"over_r²SCAN's_highest_eV": {"r²SCAN": -0.11, "HSE06": -0.35, "DD-PBE0": -0.57, "HISS": -0.81}, "imaginary_wavenumber_cm⁻¹": 154, "zero-point_change_eV": -0.02, "prefactor_THz": {"100 °C": 55.0, "250 °C": 55.0, "400 °C": 55.0}}], "rates": {"100 °C": {"prefactor_THz": 1300.0, "log10_of_the_rate_per_second": {"DD-PBE0": -15.1, "HISS": -19.2}, "range_in_decades": 4.2}, "250 °C": {"prefactor_THz": 970.0, "log10_of_the_rate_per_second": {"DD-PBE0": -6.5, "HISS": -9.5}, "range_in_decades": 3.0}, "400 °C": {"prefactor_THz": 840.0, "log10_of_the_rate_per_second": {"DD-PBE0": -1.8, "HISS": -4.1}, "range_in_decades": 2.3}}, "notes": ["At the saddle, in r²SCAN, HSE06 and relaxed HSE06, the highest filled level lies over the conduction edge or within 0.3 eV of it, so in a larger cell the band may take its electrons.", "Its rates count the other saddle given too, while the barrier and the prefactor beside them are those of r²SCAN's highest alone. A height over it is from single points at both saddles, as the search left them, with spin tested only at a narrow gap."]}]}], "note_on_the_runs": "A run of rough relaxations has up to four, with the time of all and the steps of the longest.", "run_times": ["rough r²SCAN relaxations of a search, in our DFT code, 6 runs (167 atoms): 210 to 577 s each on 8 vCPUs (AMD EPYC).", "rough r²SCAN bands, with their saddles and descents, in our DFT code, 34 runs (167 atoms): 305 to 1,637 s each on 8 vCPUs (AMD EPYC, Intel Xeon).", "r²SCAN saddle search and single point, in our DFT code, 5 runs (167 atoms): 290 to 426 s each on 8 vCPUs (AMD EPYC).", "single points in HSE06, DD-PBE0, HISS, with the search for lower states, in our DFT code, 8 runs (167 atoms): 38 to 127 s each on one H200.", "HSE06 saddle search and single point, in our DFT code, 4 runs (167 atoms): 30 to 38 s each on one H200.", "r²SCAN relaxation and single point, in our DFT code, 4 runs (167 atoms): 269 to 281 s each on 8 vCPUs (AMD EPYC).", "HSE06 relaxation and single point, in our DFT code, 4 runs (167 atoms): 21 to 30 s each on one H200.", "the whole cell's rough r²SCAN force constants, by finite differences, in our DFT code, 6 runs (167 atoms): 165 to 182 s each on one H200.", "the whole cell's rough r²SCAN force constants, by finite differences, in our DFT code, 2 runs (167 atoms): 184 to 187 s each on one H100.", "single points in r²SCAN, HSE06, DD-PBE0, HISS, with the search for lower states, in our DFT code, 5 runs (167 atoms): 41 to 118 s each on one H100."]}